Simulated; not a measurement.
{"series": "Wet etching by HF₂⁻ with NH₄⁺, with 3 further water molecules: Ge–GeH₃, with H or GeH₃ on the centre", "what_changes": "the number of GeH₃ groups on the centre", "about": "These values are gathered from the members' own records, and the series may have further members that aren't given here. A pair of members is compared in the methods that have both. The methods disagree on it if two put it in opposite orders, each by more than any stated margin, and it's otherwise too close to tell if one is within that margin. Signs are counted likewise. A percentage is null where the mean size is within the margin. Agreement between methods doesn't show that they're right.", "quantities": [{"quantity": "the free-energy barrier at 25 °C, in kJ/mol, as the largest rise from the separate reactants, their complex or an intermediate", "methods_and_checks": ["Each cluster is a free molecule, whose name gives the bond that breaks after a dash, or as atoms 1 and 2 of its SMILES, and one step's rate isn't a film's etch rate. The functionals' values are def2-TZVPD single points by PySCF 2.15.1, in SMD water unless another continuum is named, on B3LYP-D4's structures, which a learned potential proposed, and with B3LYP-D4's vibrations. Any CCSD(T) is Psi4 1.11's DLPNO, with MP2's correction to the basis limit and ωB97M-V's solvation. The separate reactants are the cluster alone, and the etchant with its waters, each at 1 mol/L but for water, which is pure. Every method's barrier is along the path whose top is the lowest found by ωB97M-V, though it may start from a minimum beside that path, and every method's highest free energy is on that same path, which needn't be the lowest by the other methods. These calculations missed their check against measurements. ωB97M-V's barriers are 13 kJ/mol (17%) off on average for molecules in water, and order 49 of 53 clearly different pairs rightly, but its differences are about as far off as the measured ones are large. Against films' etch rates it's 27 kJ/mol (30%) off for Si, Ge and their compounds, and 44 (54%) too low for metals' oxides. It orders only 24 of 35 clear pairs of films rightly, and wrongly makes nitride faster than silica in dilute HF, and Ge slower than Si in H₂O₂.", "The etchant's parts start together, and the cost of bringing them together from a dilute bath is left out."], "members": [{"member": "GeH₃–GeH₃", "note": "Direct. Its zero leaves out the coming together of HF₂⁻ and NH₄⁺ from a dilute bath, whose free energy is +11 kJ/mol by ωB97M-V at 1 mol/L, from three waters round each.", "ωB97M-V": 145.9, "PBE0-D3(BJ)": 152.9, "r²SCAN-D4": 143.7, "LC-ωPBE-D3(BJ)": 157.8, "ωB97M-V in C-PCM": 155.1}, {"member": "GeH₂(GeH₃)–GeH₃", "note": "Direct. Its zero leaves out the coming together of HF₂⁻ and NH₄⁺ from a dilute bath, whose free energy is +11 kJ/mol by ωB97M-V at 1 mol/L, from three waters round each.", "ωB97M-V": 151.2, "PBE0-D3(BJ)": 158.3, "r²SCAN-D4": 151.4, "LC-ωPBE-D3(BJ)": 167.6, "ωB97M-V in C-PCM": 164.6}, {"member": "GeH(GeH₃)₂–GeH₃", "note": "Direct. Its zero leaves out the coming together of HF₂⁻ and NH₄⁺ from a dilute bath, whose free energy is +11 kJ/mol by ωB97M-V at 1 mol/L, from three waters round each. Its record lists a doubt.", "ωB97M-V": 156.6, "PBE0-D3(BJ)": 163.6, "r²SCAN-D4": 157.9, "LC-ωPBE-D3(BJ)": 174.5, "ωB97M-V in C-PCM": 169.3}, {"member": "Ge(GeH₃)₃–GeH₃", "note": "Direct. Its zero leaves out the coming together of HF₂⁻ and NH₄⁺ from a dilute bath, whose free energy is +11 kJ/mol by ωB97M-V at 1 mol/L, from three waters round each.", "ωB97M-V": 167.1, "PBE0-D3(BJ)": 174.4, "r²SCAN-D4": 168.4, "LC-ωPBE-D3(BJ)": 184.7, "ωB97M-V in C-PCM": 177.2}], "agreement": {"margin": 4.0, "all methods": {"on_each_member's_sign": {"agree": 4, "disagree": 0}, "on_each_pair's_order": {"agree": 6, "disagree": 0}}, "PBE0-D3(BJ) against ωB97M-V": {"on_each_member's_sign": {"agree": 4, "disagree": 0}, "on_each_pair's_order": {"agree": 6, "disagree": 0}, "mean_difference": 7.1, "mean_absolute_difference_as_percent_of_the_mean_size": 4.6, "mean_absolute_difference_in_changes_between_members_as_percent_of_their_mean_size": 1.4}, "r²SCAN-D4 against ωB97M-V": {"on_each_member's_sign": {"agree": 4, "disagree": 0}, "on_each_pair's_order": {"agree": 6, "disagree": 0}, "mean_difference": 0.15, "mean_absolute_difference_as_percent_of_the_mean_size": 0.8, "mean_absolute_difference_in_changes_between_members_as_percent_of_their_mean_size": 16.8}, "LC-ωPBE-D3(BJ) against ωB97M-V": {"on_each_member's_sign": {"agree": 4, "disagree": 0}, "on_each_pair's_order": {"agree": 6, "disagree": 0}, "mean_difference": 16.0, "mean_absolute_difference_as_percent_of_the_mean_size": 10.3, "mean_absolute_difference_in_changes_between_members_as_percent_of_their_mean_size": 27.8}, "ωB97M-V in C-PCM against ωB97M-V": {"on_each_member's_sign": {"agree": 4, "disagree": 0}, "on_each_pair's_order": {"agree": 6, "disagree": 0}, "mean_difference": 11.4, "mean_absolute_difference_as_percent_of_the_mean_size": 7.3, "mean_absolute_difference_in_changes_between_members_as_percent_of_their_mean_size": 22.0}}}, {"quantity": "the path's highest free energy above the separate reactants at 25 °C, in kJ/mol", "methods_and_checks": ["Each cluster is a free molecule, whose name gives the bond that breaks after a dash, or as atoms 1 and 2 of its SMILES, and one step's rate isn't a film's etch rate. The functionals' values are def2-TZVPD single points by PySCF 2.15.1, in SMD water unless another continuum is named, on B3LYP-D4's structures, which a learned potential proposed, and with B3LYP-D4's vibrations. Any CCSD(T) is Psi4 1.11's DLPNO, with MP2's correction to the basis limit and ωB97M-V's solvation. The separate reactants are the cluster alone, and the etchant with its waters, each at 1 mol/L but for water, which is pure. Every method's barrier is along the path whose top is the lowest found by ωB97M-V, though it may start from a minimum beside that path, and every method's highest free energy is on that same path, which needn't be the lowest by the other methods. These calculations missed their check against measurements. ωB97M-V's barriers are 13 kJ/mol (17%) off on average for molecules in water, and order 49 of 53 clearly different pairs rightly, but its differences are about as far off as the measured ones are large. Against films' etch rates it's 27 kJ/mol (30%) off for Si, Ge and their compounds, and 44 (54%) too low for metals' oxides. It orders only 24 of 35 clear pairs of films rightly, and wrongly makes nitride faster than silica in dilute HF, and Ge slower than Si in H₂O₂.", "The etchant's parts start together, and the cost of bringing them together from a dilute bath is left out."], "members": [{"member": "GeH₃–GeH₃", "ωB97M-V": 145.9, "PBE0-D3(BJ)": 152.9, "r²SCAN-D4": 143.7, "LC-ωPBE-D3(BJ)": 157.8, "ωB97M-V in C-PCM": 155.1}, {"member": "GeH₂(GeH₃)–GeH₃", "ωB97M-V": 151.2, "PBE0-D3(BJ)": 158.3, "r²SCAN-D4": 151.4, "LC-ωPBE-D3(BJ)": 167.6, "ωB97M-V in C-PCM": 164.6}, {"member": "GeH(GeH₃)₂–GeH₃", "ωB97M-V": 156.6, "PBE0-D3(BJ)": 163.6, "r²SCAN-D4": 157.9, "LC-ωPBE-D3(BJ)": 174.5, "ωB97M-V in C-PCM": 169.3}, {"member": "Ge(GeH₃)₃–GeH₃", "ωB97M-V": 167.1, "PBE0-D3(BJ)": 174.4, "r²SCAN-D4": 168.4, "LC-ωPBE-D3(BJ)": 184.7, "ωB97M-V in C-PCM": 177.2}], "agreement": {"margin": 4.0, "all methods": {"on_each_member's_sign": {"agree": 4, "disagree": 0}, "on_each_pair's_order": {"agree": 6, "disagree": 0}}, "PBE0-D3(BJ) against ωB97M-V": {"on_each_member's_sign": {"agree": 4, "disagree": 0}, "on_each_pair's_order": {"agree": 6, "disagree": 0}, "mean_difference": 7.1, "mean_absolute_difference_as_percent_of_the_mean_size": 4.6, "mean_absolute_difference_in_changes_between_members_as_percent_of_their_mean_size": 1.4}, "r²SCAN-D4 against ωB97M-V": {"on_each_member's_sign": {"agree": 4, "disagree": 0}, "on_each_pair's_order": {"agree": 6, "disagree": 0}, "mean_difference": 0.15, "mean_absolute_difference_as_percent_of_the_mean_size": 0.8, "mean_absolute_difference_in_changes_between_members_as_percent_of_their_mean_size": 16.8}, "LC-ωPBE-D3(BJ) against ωB97M-V": {"on_each_member's_sign": {"agree": 4, "disagree": 0}, "on_each_pair's_order": {"agree": 6, "disagree": 0}, "mean_difference": 16.0, "mean_absolute_difference_as_percent_of_the_mean_size": 10.3, "mean_absolute_difference_in_changes_between_members_as_percent_of_their_mean_size": 27.8}, "ωB97M-V in C-PCM against ωB97M-V": {"on_each_member's_sign": {"agree": 4, "disagree": 0}, "on_each_pair's_order": {"agree": 6, "disagree": 0}, "mean_difference": 11.4, "mean_absolute_difference_as_percent_of_the_mean_size": 7.3, "mean_absolute_difference_in_changes_between_members_as_percent_of_their_mean_size": 22.0}}}]}